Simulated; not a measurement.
{"formula": "Y2IrSi3", "space_group": "P6_3/mmc", "property": "Bader charges", "method": {"name": "r²SCAN, with Bader's analysis of the density", "program": "our DFT code", "known_error": "In our tests on over 100 crystals, our DFT code's and VASP's mean charges of an element differed by 0.01 e in the median, and by about 0.3 e at most, in perchlorates, where our DFT code's match a calculation with all the electrons."}, "notes": ["Sites are numbered by element in the order of the structure's list, and are given only where an element's atoms differ by 0.05 e or more.", "A Bader charge is not an oxidation state: in a salt it's usually smaller, and in an alloy it also counts how the atoms share the space.", "Our own script averages the atoms' charges, and gives any maximum of the density on a bond between two like atoms of a non-metal or metalloid to those atoms.", "Electrons between the atoms, as in an electride, count as an atom's unless the density has a maximum there.", "The values leave out spin–orbit coupling."], "structure": {"cell": {"a": 8.138, "c": 7.995}, "sites": [["Y", "2b", 0, 0, 0.25], ["Y", "6h", 0.4917, 0.9834, 0.25], ["Ir", "4f", "1/3", "2/3", 0.5273], ["Si", "12k", 0.167, 0.334, 0.5013]], "relaxed_in": "r²SCAN", "starting_structure": "a guess, made by putting other elements into another crystal's structure, and relaxing or resizing it with learned potentials"}, "values": {"mean_charges_e": {"Y": 1.74, "Ir": -2.09, "Si": -0.47}, "charges_of_unlike_sites_e": {"Y1": 1.63, "Y2": 1.78}, "mean_basin_volumes_Å3": {"Y": 14.9, "Ir": 26.9, "Si": 19.3}}, "ground_state": {"method": "r²SCAN", "program": "our DFT code", "energy_above_hull_meV_per_atom": 0, "magnetic_order": "none"}, "run_times": {"this_property": ["Our DFT code, r²SCAN single point with Bader charges (24 atoms, 252 k-points): 15 s on 16 vCPUs (AMD EPYC)."]}}